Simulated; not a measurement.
{"property": "segregation of a dopant, solute or vacancy to a planar fault", "host": "Ru", "host_structure": "hcp", "fault": "top of the slip by 1/3[-1 2 -1 0] on (1 0 -1 0)", "guest": "Ca on a site of Ru", "series": ["Guests on sites of Ru at the top of the slip by 1/3[-1 2 -1 0] on (1 0 -1 0) in hcp Ru"], "definition": "A segregation energy is that of the cell with the guest at a site, less that with it at the reference, 10.2 Å from the fault's middle. A negative one means that the fault binds the guest. The crystal has slipped by 0.40 of the vector, where its energy is highest, so a negative one lowers the barrier to slip.", "method": "r²SCAN, with plane waves and PAW, in a fixed periodic cell of 144 sites, in which the faults lie 21 Å apart and the guest 10.1 Å from its images. The learned potential PET-MAD, which knows no charge, relaxed 15 starts, with the guest or its neighbours pushed off each site. r²SCAN relaxed every atom, from each ideal site, keeping each start's symmetry, with each atomic plane's centre held sideways. The plane waves faded out smoothly about a cutoff of 450 eV, with Gaussian smearing of 0.2 eV, and energies are taken to zero width. It was relaxed on 4×4×1 k-points, and its energy is on 6×6×2. The DFT code's search for lower electronic states ran on each final structure, on the coarser mesh, and included magnetic ones. PBEsol and RPBE repeated the main sites as single points on r²SCAN's structures, at 360 and 360 eV. The structures were scaled by 0.996 for PBEsol and 1.011 for RPBE, which brings the pure host to that functional's own volume. There is no spin–orbit coupling, and no vibration or temperature. Neighbours are listed out to 3.22 Å, or to 1.22 times the nearest one's distance if that is more.", "known_errors": "These segregation energies haven't been checked against measurements. Wider or longer cells, or denser k-meshes, moved the energies of ten substitutional solutes in nonmagnetic elemental metals by 0.005 eV (5%) on average, and at most by 0.02. Larger cells weren't tried in compounds. A search with three times the starts and no symmetry changed one of 13 cases drawn at random, none of them an interstitial, by over 0.01 eV. That was Ni in TiN, by 0.06, which can leave its site in several directions. A metal's expansion is an estimate, corrected by the finer mesh's stress and a guessed stiffness, and can differ by 0.05 Å from its relaxed structure's.", "segregation_energy_on_the_site_nearest_the_fault's_middle_eV": {"r2SCAN": -1.279, "PBEsol": -1.266, "RPBE": -1.21}, "agreement": "The methods agree on the sign. They span 0.069, or 6% of their mean size.", "sites": [{"height_ang": -0.83, "segregation_energy_eV": {"r2SCAN": -1.279, "PBEsol": -1.266, "RPBE": -1.21}, "r2SCAN": {"without_the_guest": {"neighbours_ang": "1 Ru at 2.570, 4 Ru at 2.678, 2 Ru at 2.704, 2 Ru at 2.724, 2 Ru at 2.911, 2 Ru at 3.152", "bader_charge_e": 0.0}, "neighbours_ang": "1 Ru at 2.571, 4 Ru at 2.802, 1 Ru at 2.827, 1 Ru at 2.838, 1 Ru at 2.880, 1 Ru at 2.895, 2 Ru at 2.959, 2 Ru at 3.117", "move_off_the_site_ang": 0.12, "bader_charge_e": 1.18, "segregation_on_the_coarser_mesh_eV": -1.291}}, {"height_ang": -1.73, "segregation_energy_eV": {"r2SCAN": -0.929, "PBEsol": -0.92, "RPBE": -0.871}, "r2SCAN": {"without_the_guest": {"neighbours_ang": "1 Ru at 2.570, 2 Ru at 2.589, 2 Ru at 2.639, 4 Ru at 2.678, 2 Ru at 2.704", "bader_charge_e": 0.0}, "neighbours_ang": "1 Ru at 2.595, 1 Ru at 2.748, 2 Ru at 2.756, 2 Ru at 2.799, 1 Ru at 2.804, 1 Ru at 2.824, 2 Ru at 2.837, 1 Ru at 2.864", "move_off_the_site_ang": 0.16, "bader_charge_e": 1.15, "segregation_on_the_coarser_mesh_eV": -0.942}}, {"height_ang": -3.2, "segregation_energy_eV": {"r2SCAN": -0.232}, "r2SCAN": {"without_the_guest": {"neighbours_ang": "2 Ru at 2.589, 4 Ru at 2.647, 2 Ru at 2.704, 4 Ru at 2.725", "bader_charge_e": 0.01}, "neighbours_ang": "2 Ru at 2.705, 2 Ru at 2.746, 2 Ru at 2.751, 2 Ru at 2.789, 2 Ru at 2.796, 1 Ru at 2.831, 1 Ru at 2.838", "move_off_the_site_ang": 0.04, "bader_charge_e": 1.14, "segregation_on_the_coarser_mesh_eV": -0.239}}, {"height_ang": -8.68, "segregation_energy_eV": {"r2SCAN": -0.015}, "r2SCAN": {"without_the_guest": {"neighbours_ang": "6 Ru at 2.642, 2 Ru at 2.696, 4 Ru at 2.704", "bader_charge_e": 0.0}, "neighbours_ang": "6 Ru at 2.738, 2 Ru at 2.782, 2 Ru at 2.787, 2 Ru at 2.792", "move_off_the_site_ang": 0.01, "bader_charge_e": 1.14, "segregation_on_the_coarser_mesh_eV": 0.004}}, {"height_ang": 10.25, "role": "the reference", "stands_at_eV": 0.0, "r2SCAN": {"without_the_guest": {"neighbours_ang": "6 Ru at 2.642, 6 Ru at 2.705", "bader_charge_e": 0.0}, "neighbours_ang": "6 Ru at 2.737, 2 Ru at 2.785, 2 Ru at 2.790, 2 Ru at 2.802", "move_off_the_site_ang": 0.01, "bader_charge_e": 1.14}}], "relaxation_volume_at_the_reference_from_the_cell's_pressure_r2SCAN_ang3": 8.1, "clean_fault_r2SCAN": {"energy_mJ_per_m2": 1213, "expansion_along_the_normal_ang": 0.19, "volume_for_each_site_ang3": 13.62}, "perfect_crystal_r2SCAN": {"space_group": "P6_3/mmc (194)", "unstrained_cell_to_which_the_indices_refer": {"a_ang": 2.704, "b_ang": 2.704, "c_ang": 4.263, "alpha": 90.0, "beta": 90.0, "gamma": 120.0}, "bulk_modulus_at_fixed_shape_and_sites_GPa": 338}, "structures_r2SCAN": {"about": "The atoms are those nearest the guest, in Å from it, with z along the fault's normal.", "cell_ang": [[5.409, -8.525, 0.0], [5.409, 8.525, 0.0], [0.27, 0.0, 21.272]], "at_a_height_of_-0.83_ang": ["Ca 0.000 0.000 0.000", "Ru 0.261 0.000 2.557", "Ru 1.363 2.208 -1.052", "Ru 1.363 -2.208 -1.052", "Ru -1.376 2.205 -1.050", "Ru -1.376 -2.205 -1.050", "Ru 2.826 0.000 -0.093", "Ru -2.835 0.000 -0.115", "Ru -1.383 0.000 -2.527", "Ru 1.374 0.000 -2.548", "Ru -1.109 2.263 1.550", "Ru -1.109 -2.263 1.550", "Ru 1.628 2.156 1.553", "Ru 1.628 -2.156 1.553", "Ru -2.382 0.000 2.416", "Ru 2.942 0.000 2.445", "Ru -0.005 2.114 -3.276", "Ru -0.005 -2.114 -3.276", "Ru -0.011 4.246 -0.123", "Ru -0.011 -4.246 -0.123", "Ru 0.264 2.159 3.909", "Ru 0.264 -2.159 3.909", "Ru -3.770 -2.095 1.546", "Ru -3.770 2.095 1.546", "Ru 4.051 0.000 -2.509", "Ru 2.703 2.134 -3.308", "Ru 2.703 -2.134 -3.308", "Ru -2.715 -2.133 -3.308", "Ru -2.715 2.133 -3.308", "Ru -4.069 0.000 -2.515"], "at_the_reference": ["Ca 0.000 0.000 0.000", "Ru -1.389 -2.209 0.823", "Ru -1.389 2.209 0.823", "Ru 1.389 -2.209 0.823", "Ru 1.389 2.209 0.823", "Ru 0.000 -2.221 -1.603", "Ru 0.000 2.221 -1.603", "Ru -1.392 0.000 -2.412", "Ru 1.392 0.000 -2.413", "Ru 2.790 0.000 0.011", "Ru -2.790 0.000 0.012", "Ru 1.392 0.000 2.431", "Ru -1.393 0.000 2.432", "Ru 2.687 -2.127 -1.545", "Ru 2.687 2.127 -1.545", "Ru -2.687 -2.127 -1.545", "Ru -2.687 2.127 -1.545", "Ru 0.000 -2.122 3.124", "Ru 0.000 2.122 3.124", "Ru 0.000 4.252 0.014", "Ru 0.000 -4.252 0.014", "Ru -1.355 -2.146 -3.899", "Ru -1.355 2.146 -3.899", "Ru 1.355 -2.146 -3.899", "Ru 1.355 2.146 -3.899", "Ru 0.000 0.000 -4.674", "Ru 2.705 -2.140 3.156", "Ru 2.705 2.140 3.156", "Ru -2.705 -2.139 3.156", "Ru -2.705 2.139 3.156"]}, "run_times": ["r²SCAN relaxation of the perfect crystal, in the DFT code (2 atoms): 19 s on 8 vCPUs (AMD EPYC).", "r²SCAN single points of the perfect crystal, in the DFT code (18 atoms): 277 s on 8 vCPUs (AMD EPYC).", "r²SCAN relaxations and single points along a slip, in the DFT code (18 atoms): 1,127 s on 16 vCPUs (AMD EPYC).", "a search of a guest's sites and forms on the learned potential PET-MAD (144 atoms): 49 s on 16 vCPUs (AMD EPYC).", "r²SCAN runs of the wide cell without a guest, in the DFT code, 2 runs (144 atoms): 261 to 1,258 s each on 16 vCPUs (AMD EPYC).", "r²SCAN relaxation and single point of a guest at one site, in the DFT code, 5 runs (144 atoms): 3,954 to 5,956 s each on 16 vCPUs (AMD EPYC, Intel Xeon).", "PBEsol search for the perfect crystal's volume, in the DFT code (2 atoms): 7 s on 8 vCPUs (AMD EPYC).", "PBEsol single points on r²SCAN's structures, in the DFT code, 3 runs (144 atoms): 805 to 888 s each on 16 vCPUs (AMD EPYC, Intel Xeon).", "RPBE search for the perfect crystal's volume, in the DFT code (2 atoms): 9 s on 8 vCPUs (AMD EPYC).", "RPBE single points on r²SCAN's structures, in the DFT code, 3 runs (144 atoms): 652 to 1,248 s each on 16 vCPUs (AMD EPYC, Intel Xeon)."]}